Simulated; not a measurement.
{"formula": "Ba3CaRuO6", "space_group": "R-3c", "property": "magnetic ordering temperature, exchange couplings and magnons", "method": {"name": "r²SCAN fit to collinear orders' energies, with a classical Monte Carlo", "program": "The DFT code and UppASD 6.0.2", "known_error": "On insulators in our tests, it came within a quarter of the measured ordering temperature for 8 of 17, and was mostly too high."}, "notes": ["These values belong to the calculated collinear order, which may well not be the real one, and another order would have others.", "The couplings are from the energies of collinear orders, with the relaxed crystal held. 10 runs were made, in cells of up to 44 atoms. The k-meshes have 27 to 54 points.", "The magnons are from linear spin-wave theory without anisotropy.", "The Curie–Weiss temperature is much rougher than an ordering temperature, and can have the wrong sign where couplings compete.", "A coupling's neighbours are the number of such pairs that an atom of its first site has, on average.", "With the same couplings, quantum spins S would have mean-field and Curie–Weiss temperatures (S + 1)/S times as large as these classical ones.", "The remaining notes are on the crystal's structure and ground state.", "r²SCAN can choose the wrong magnetic order, or give one to a crystal that really has none."], "caution": "The crystal's structure or ground state is in some doubt; see the notes after the results.", "structure": {"cell": {"a": 10.308, "c": 11.613}, "sites": [["Ba", "18e", 0.361, 0, 0.25], ["Ca", "6a", 0, 0, 0.25], ["Ru", "6b", 0, 0, 0], ["O", "36f", 0.0198, 0.1686, 0.3956]], "relaxed_in": "r²SCAN", "starting_structure": "a guess, made by putting other elements into another crystal's structure, and relaxing or resizing it with learned potentials"}, "values": {"neel_temperature_K": 4.2, "mean_field_temperature_K": 7.4, "curie_weiss_temperature_K": -13, "model_keeps_the_order": true, "magnon_bandwidth_meV": 2.2, "fastest_magnon_speed_km_per_s": 1.6, "slowest_magnon_speed_km_per_s": 0.72, "mean_spins_with_what_they_induce_μB": {"Ru": 2.0}, "chief_couplings": [{"pair": "Ru–Ru", "distance_Å": 5.81, "neighbours": 2, "spins": "opposed", "J_meV": -0.71}, {"pair": "Ru–Ru", "distance_Å": 6.26, "neighbours": 6, "spins": "opposed", "J_meV": -0.2}, {"pair": "Ru–Ru", "distance_Å": 7.1, "neighbours": 6, "spins": "parallel", "J_meV": -0.12}]}, "ground_state": {"method": "r²SCAN", "program": "dft", "energy_above_hull_meV_per_atom": 0, "magnetic_order": "antiferromagnetic"}, "notes_on_the_results": {"notes": ["They are fitted to E = −Σ J e·e over pairs of unit vectors, so a positive J favours parallel spins. There are 3 couplings, out to 7.1 Å, which take in those of longer bonds. The fit misses the energies by 0.02 meV per spin, where those energies span 2.7 meV per spin.", "All of one atom's couplings add up to: Ru +1.91 meV. In such a sum each counts as positive where it favours this order. In the model, parallel spins lie 2.7 meV per spin above this order, with the structure held.", "In the model this order is stable against every small turn, so no spiral, canting or other order lies lower.", "The remaining notes are on the crystal's structure and ground state.", "Without a U, the gap in r²SCAN of a compound with moments on an open d shell can be several times too narrow.", "The ground state leaves out spin–orbit coupling, which is strong on Ru, and can change or remove the moments, and with them the order and any gap."]}, "run_times": {"this_property": ["r²SCAN single point, 9 runs (spin-polarised): from 14 s (22 atoms, 54 k-points) to 38 s (44 atoms, 30 k-points) on 16 vCPUs (AMD EPYC), summing to 3.5 min.", "r²SCAN single point (22 atoms, 54 k-points, spin-polarised): 28 s on 4 vCPUs (AMD EPYC).", "UppASD, classical Heisenberg Monte Carlo temperature scan with the model's ground state and spin waves (2 spins and 14 couplings per cell, supercells of some thousands of spins): 13 s on 16 vCPUs (Intel Xeon).", "Together these used 62 vCPU-minutes."]}}